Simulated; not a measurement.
{"material": "Fm-3m ScN(100) on Cc Ga₂S₃(010)", "family": "junctions of semiconductors and insulators", "design": {"substrate": "Ga2S3", "film": "ScN", "fit": 1}, "method": "One abrupt interface between two stoichiometric slabs in vacuum, at 0 K, with the film strained to the substrate. Indices are on the axes of each space group's standard setting. Each crystal was relaxed beforehand in r²SCAN+rVV10 in VASP. The learned potential PET-MAD ranked its faces and endings, and with D3 chose the arrangement, and but for magnetic metals and some other magnets set the film's thinning and inner displacements and each slab's far face, which DFT holds as they are. r²SCAN+rVV10 in our DFT code (PAW, 480 eV, dipole correction) relaxed up to 6 Å on each side of the interface, and the same atoms of each slab alone, for up to three pairs of endings. The values are those of the pair with the highest work of separation less the cost of its two cuts, which is the potential's less what the bare slabs gain in DFT. That pair's bare substrate is then looked up in a table, made once beforehand, of the slabs that this library's calculations relaxed for the same cut of that face. The lowest in the same cell and on the same k-mesh is taken, unless one on another mesh, or in a smaller cell that tiles this one, is clearly lower. Any with more paired anions is passed over. The table's slab is run as it stands, in this cell and on this k-mesh, and here it's 0.24 J/m² lower than the search's own. So the work of separation, the substrate's bare levels and the dipole are that slab's. The bare film is the search's own, and may not be its lowest. The film is then joined to that slab again, as it is wherever under 0.5 J/m² of work is left. On that build the new cell ends 0.61 J/m² below the first, so it's reported, and its positions from the learned potential are that placing's. The single points of both bare slabs are then that build's too, as are the bulk runs that line the slabs up. HSE06's edges are from an earlier build, and keep the places that they have there against the middle of r²SCAN+rVV10's gap. Band edges are those of the unstrained bulk crystals in HSE06, plus any spin–orbit shift, lined up by the atoms' potentials in each slab's middle, and followed to the interface along any field there. The spin–orbit shifts of Ga₂S₃ are from r²SCAN in VASP.", "check_against_measurements": {"summary": "The valence offsets were compared with published measurements on 103 pairs, whatever face was measured, and the conduction offsets on 40, many of them derived from measured gaps. They were 0.91 and 0.93 eV off (root mean square). Half of the valence offsets were within 0.38 eV, but 19 missed by over 1 eV, and the worst by 3.9 eV. Sorted afterwards, those with a face that is said to be made neutral by a partly filled plane, or with a warning of a field, did no better than predicting no change, and those with a gap of over 6 eV were about 1.2 eV off. The work and the dipole are unchecked. About a fifth of the library was added after this comparison: most of its magnets, ordered alloys and semimetals, every crystal of over 24 atoms, and those with Pr, Nd or a noble gas.", "properties": {"valence offset": {"bar": "missed, with a mean error in a change of 0.92 eV, against a bar of 0.35 and 1.76 for predicting no change", "least_change_taken_as_resolved": "0.95 eV"}, "conduction offset": {"bar": "missed, with a mean error in a change of 0.70 eV, against a bar of 0.35 and 1.42 for predicting no change", "least_change_taken_as_resolved": "0.95 eV"}}}, "known_limit": "Our DFT code often warns that a k-mesh, which is shifted off Γ, lacks the crystal's symmetry. For 107 bulk crystals with that warning, the HSE06 gaps were within 0.1 eV of VASP's. Its effect on the slabs is untested.", "warnings": ["Nothing tests how far the two crystals would react in time, or whether this interface could be grown. Other faces, endings or oxygen contents can give very different values."], "caution": "Some of these results are doubtful; see the notes after them.", "substrate": {"formula": "Ga2S3", "space_group": "Cc", "lattice_lengths_A": [11.11, 6.403, 7.027], "face": "(010)", "cells_in_the_ending": 1, "outer_planes_before_relaxing": "GaS, GaS₂ at 2.1 Å (the cut goes through a plane of Ga₂S₃, and leaves it partly filled, with GaS)", "on_the_relaxed_bare_face": "each element's outermost atom lies at a depth of 0.0 Å for S and 0.9 Å for Ga", "hse06_gap_eV": 2.98, "r2scan_rvv10_gap_without_spin_orbit_coupling_eV": 2.34, "spin_orbit_coupling_included": true, "bare_ionisation_energy_eV": 7.05, "bare_electron_affinity_eV": 4.07}, "film": {"formula": "ScN", "space_group": "Fm-3m", "lattice_lengths_A": [4.503, 4.503, 4.503], "face": "(100)", "cells_in_the_ending": 1, "outer_planes_before_relaxing": "ScN, ScN at 2.3 Å", "on_the_relaxed_bare_face": "each element's outermost atom lies at a depth of 0.0 Å for N and 0.0 Å for Sc", "note": "The lattice lengths are the unstrained crystal's, and the bare levels the strained film's.", "hse06_gap_eV": 0.92, "r2scan_rvv10_gap_without_spin_orbit_coupling_eV": 0.32, "spin_orbit_coupling_included": false, "bare_ionisation_energy_eV": 3.87, "bare_electron_affinity_eV": 2.95}, "fit": "7 cells of ScN(100) on 1 of Ga₂S₃(010), with [01-3] along [001], in 66.9 Å² and 200 atoms; the film is strained by −1.2% and −4.7% in the plane and +1.5% along its normal", "values": {"valence_offset_eV": 1.86, "conduction_offset_eV": -0.2, "work_of_separation_J_per_m2": 0.93, "shortest_distance_across_A": 1.9, "interface_dipole_eV": -1.32, "alignment": "straddling (type I), with the lower conduction edge in ScN and the higher valence edge in ScN"}, "standard_errors": {}, "definitions": {"valence_offset_eV": "The film's valence edge less the substrate's.", "conduction_offset_eV": "The film's conduction edge less the substrate's.", "work_of_separation_J_per_m2": "The energy to part the interface into two relaxed slabs, with the film still strained.", "shortest_distance_across_A": "The shortest distance between an atom of the substrate and one of the film.", "interface_dipole_eV": "How far joining raises the film's levels against the substrate's, from where a common vacuum level puts them."}, "search": ["the learned potential PET-MAD, with D3's dispersion, relaxed 32 placings, and has a work of separation of 0.71 J/m² for the first joined cell, against its own bare slabs", "Ga₂S₃ ends, before relaxing and in one cell of its face, in GaS, GaS₂ at 2.1 Å (the cut goes through a plane of Ga₂S₃, and leaves it partly filled, with GaS)", "ScN ends, before relaxing and in one cell of its face, in ScN, ScN at 2.3 Å"], "other_endings": [], "bonding": "shortest distance across 1.90 Å (N–Ga, the film's atom first); contacts within 1.17 times their covalent radii and 0.7 Å of both atoms' shortest: N–Ga 1.5 per nm² at 1.90 Å, Sc–S 6.0 per nm² at 2.71–3.07 Å", "structure": {"cell_A": [[7.027, 0.0, 0.0], [1.291, 9.514, 0.0], [0.0, 0.0, 56.0]], "symbols": "S Ga S S Ga Ga S S S Ga Ga S S S Ga Ga S S S Ga Ga S S S Ga Ga S S S Ga Ga S S S Ga Ga S S S Ga Ga S S S Ga Ga S S S Ga Ga S S S Ga Ga S S Ga S Sc N Sc N Sc N Sc N Sc N Sc N Sc N Sc N Sc N Sc N Sc N Sc N Sc N Sc N Sc N Sc N Sc N Sc N Sc N Sc N Sc N Sc N Sc N Sc N Sc N Sc N Sc N Sc N Sc N Sc N Sc N Sc N Sc N Sc N Sc N Sc N Sc N Sc N Sc N Sc N Sc N Sc N Sc N Sc N Sc N Sc N Sc N Sc N Sc N Sc N Sc N Sc N Sc N Sc N Sc N Sc N Sc N Sc N Sc N Sc N Sc N Sc N Sc N Sc N Sc N Sc N Sc N Sc N Sc N Sc N", "substrate_atoms": 60, "positions_from_the_learned_potential_A": [[0.89, 5.44, 6.83], [1.94, 6.64, 8.29], [5.5, 3.37, 8.78], [4.03, 6.88, 8.76], [7.47, 4.49, 8.86], [3.94, 4.86, 9.77], [3.99, 0.27, 9.92], [7.16, 6.65, 9.81], [2.15, 3.52, 9.92], [5.48, 1.75, 10.39], [6.75, 6.31, 12.01], [2.8, 8.15, 11.99], [7.0, 1.92, 11.91], [4.79, 5.05, 11.98], [4.73, 9.46, 12.06], [8.27, 9.51, 13.03], [1.26, 4.98, 13.1], [3.24, 1.9, 13.11], [6.37, 8.22, 13.22], [3.21, 6.23, 13.2], [2.54, 1.51, 15.15], [5.76, 3.45, 15.18], [3.91, 6.71, 15.23], [0.6, 0.25, 15.24], [0.65, 4.76, 15.34], [4.16, 4.76, 16.21], [4.12, 0.25, 16.31], [7.42, 6.71, 16.33], [2.25, 3.45, 16.37], [6.05, 1.51, 16.4], [6.7, 6.26, 18.35], [2.89, 8.21, 18.38], [6.78, 1.95, 18.43], [4.76, 5.01, 18.44], [3.51, 0.0, 18.54], [0.0, 0.0, 19.41], [1.25, 5.01, 19.51], [3.26, 1.95, 19.53], [6.41, 8.21, 19.57], [3.19, 6.26, 19.6], [2.54, 1.48, 21.55], [5.72, 3.55, 21.51], [3.8, 6.77, 21.64], [0.57, 0.29, 21.66], [7.64, 4.86, 21.73], [4.29, 4.94, 22.78], [4.12, 0.3, 22.72], [7.31, 6.73, 22.77], [2.26, 3.49, 22.73], [5.99, 1.64, 22.67], [6.72, 6.0, 24.81], [3.1, 7.98, 25.03], [6.68, 1.86, 24.84], [4.77, 4.92, 24.91], [4.73, 9.51, 24.99], [1.34, 9.17, 25.19], [3.21, 1.87, 26.12], [1.26, 5.02, 26.08], [1.68, 3.1, 25.12], [6.49, 8.2, 25.87], [4.54, 8.12, 49.15], [2.44, 7.44, 49.17], [2.44, 7.44, 46.93], [4.54, 8.12, 46.95], [4.54, 8.12, 44.69], [2.44, 7.44, 44.69], [2.44, 7.44, 42.4], [4.54, 8.12, 42.4], [4.54, 8.12, 40.12], [2.44, 7.44, 40.12], [2.44, 7.44, 37.83], [4.54, 8.12, 37.83], [4.54, 8.12, 35.55], [2.44, 7.44, 35.55], [2.44, 7.44, 33.27], [4.54, 8.12, 33.27], [4.54, 8.12, 31.0], [2.44, 7.44, 30.99], [2.44, 7.44, 28.77], [4.54, 8.12, 28.77], [4.62, 1.33, 49.15], [2.52, 0.65, 49.17], [2.52, 0.65, 46.93], [4.62, 1.33, 46.95], [4.62, 1.33, 44.69], [2.52, 0.65, 44.69], [2.52, 0.65, 42.4], [4.62, 1.33, 42.4], [4.62, 1.33, 40.12], [2.52, 0.65, 40.12], [2.52, 0.65, 37.83], [4.62, 1.33, 37.83], [4.62, 1.33, 35.55], [2.52, 0.65, 35.55], [2.52, 0.65, 33.27], [4.62, 1.33, 33.27], [4.62, 1.33, 31.0], [2.52, 0.65, 30.99], [2.52, 0.65, 28.77], [4.62, 1.33, 28.77], [1.71, 9.48, 49.15], [6.64, 8.8, 49.17], [6.64, 8.8, 46.93], [1.71, 9.48, 46.95], [1.71, 9.48, 44.69], [6.64, 8.8, 44.69], [6.64, 8.8, 42.4], [1.71, 9.48, 42.4], [1.71, 9.48, 40.12], [6.64, 8.8, 40.12], [6.64, 8.8, 37.83], [1.71, 9.48, 37.83], [1.71, 9.48, 35.55], [6.64, 8.8, 35.55], [6.64, 8.8, 33.27], [1.71, 9.48, 33.27], [1.71, 9.48, 31.0], [6.64, 8.8, 30.99], [6.64, 8.8, 28.77], [1.71, 9.48, 28.77], [5.99, 4.04, 49.15], [3.89, 3.37, 49.17], [3.89, 3.37, 46.93], [5.99, 4.05, 46.95], [5.99, 4.04, 44.69], [3.89, 3.37, 44.69], [3.89, 3.37, 42.4], [5.99, 4.04, 42.4], [5.99, 4.04, 40.12], [3.89, 3.37, 40.12], [3.89, 3.37, 37.83], [5.99, 4.04, 37.83], [5.99, 4.04, 35.55], [3.89, 3.37, 35.55], [3.89, 3.37, 33.27], [5.99, 4.04, 33.27], [5.99, 4.04, 31.0], [3.89, 3.37, 30.99], [3.89, 3.37, 28.77], [5.99, 4.04, 28.77], [1.79, 2.69, 49.15], [6.72, 2.01, 49.17], [6.72, 2.01, 46.93], [1.79, 2.69, 46.95], [1.79, 2.69, 44.69], [6.72, 2.01, 44.69], [6.72, 2.01, 42.4], [1.79, 2.69, 42.4], [1.79, 2.69, 40.12], [6.72, 2.01, 40.12], [6.72, 2.01, 37.83], [1.79, 2.69, 37.83], [1.79, 2.69, 35.55], [6.72, 2.01, 35.55], [6.72, 2.01, 33.27], [1.79, 2.69, 33.27], [1.79, 2.69, 31.0], [6.72, 2.01, 30.99], [6.72, 2.01, 28.77], [1.79, 2.69, 28.77], [7.36, 6.76, 49.15], [5.27, 6.08, 49.17], [5.27, 6.08, 46.93], [7.36, 6.76, 46.95], [7.36, 6.76, 44.69], [5.26, 6.08, 44.69], [5.26, 6.08, 42.4], [7.36, 6.76, 42.4], [7.36, 6.76, 40.12], [5.26, 6.08, 40.12], [5.26, 6.08, 37.83], [7.36, 6.76, 37.83], [7.36, 6.76, 35.55], [5.26, 6.08, 35.55], [5.26, 6.08, 33.27], [7.36, 6.76, 33.27], [7.36, 6.76, 31.0], [5.26, 6.08, 30.99], [5.26, 6.08, 28.77], [7.36, 6.76, 28.77], [3.16, 5.4, 49.15], [1.07, 4.73, 49.17], [1.07, 4.72, 46.93], [3.16, 5.4, 46.95], [3.16, 5.4, 44.69], [1.06, 4.72, 44.69], [1.06, 4.72, 42.4], [3.16, 5.4, 42.4], [3.16, 5.4, 40.12], [1.06, 4.72, 40.12], [1.06, 4.72, 37.83], [3.16, 5.4, 37.83], [3.16, 5.4, 35.55], [1.06, 4.72, 35.55], [1.06, 4.72, 33.27], [3.16, 5.4, 33.27], [3.16, 5.4, 31.0], [1.06, 4.72, 30.99], [1.06, 4.72, 28.77], [3.16, 5.4, 28.77]], "relaxed_positions_A": [[0.89, 5.44, 6.83], [1.94, 6.64, 8.29], [5.5, 3.37, 8.78], [4.03, 6.88, 8.76], [7.47, 4.49, 8.86], [3.94, 4.86, 9.77], [3.99, 0.27, 9.92], [7.16, 6.65, 9.81], [2.15, 3.52, 9.92], [5.48, 1.75, 10.39], [6.75, 6.31, 12.01], [2.8, 8.15, 11.99], [7.0, 1.92, 11.91], [4.79, 5.05, 11.98], [4.73, 9.46, 12.06], [8.27, 9.51, 13.03], [1.26, 4.98, 13.1], [3.24, 1.9, 13.11], [6.37, 8.22, 13.22], [3.21, 6.23, 13.2], [2.54, 1.51, 15.15], [5.76, 3.45, 15.18], [3.91, 6.71, 15.23], [0.6, 0.25, 15.24], [0.65, 4.76, 15.34], [4.16, 4.76, 16.21], [4.12, 0.25, 16.31], [7.42, 6.71, 16.33], [2.25, 3.45, 16.37], [6.05, 1.51, 16.4], [6.7, 6.26, 18.35], [2.89, 8.21, 18.38], [6.78, 1.95, 18.43], [4.76, 5.01, 18.44], [3.51, 0.0, 18.54], [0.0, 0.0, 19.41], [1.25, 5.01, 19.51], [3.26, 1.95, 19.53], [6.41, 8.21, 19.57], [3.19, 6.26, 19.6], [2.58, 1.44, 21.55], [5.75, 3.46, 21.64], [3.85, 6.72, 21.65], [0.61, 0.25, 21.69], [7.62, 4.82, 21.72], [4.3, 4.9, 22.82], [4.16, 0.24, 22.71], [7.37, 6.74, 22.71], [2.27, 3.46, 22.72], [6.07, 1.52, 22.83], [6.74, 6.11, 24.75], [2.96, 8.09, 25.05], [6.67, 1.87, 25.02], [4.8, 5.02, 24.97], [4.73, 9.41, 24.93], [1.54, 9.38, 26.18], [3.25, 1.88, 25.97], [1.4, 5.09, 25.88], [1.61, 3.06, 25.02], [6.5, 8.24, 25.82], [4.52, 8.15, 49.01], [2.42, 7.47, 49.03], [2.43, 7.47, 46.8], [4.52, 8.15, 46.81], [4.52, 8.15, 44.55], [2.42, 7.47, 44.55], [2.42, 7.47, 42.27], [4.52, 8.15, 42.27], [4.52, 8.15, 39.98], [2.42, 7.47, 39.98], [2.42, 7.47, 37.69], [4.52, 8.15, 37.69], [4.52, 8.15, 35.41], [2.42, 7.47, 35.41], [2.43, 7.45, 33.14], [4.52, 8.15, 33.14], [4.51, 8.16, 30.83], [2.42, 7.5, 30.8], [2.46, 7.42, 28.56], [4.51, 8.16, 28.65], [4.61, 1.35, 49.01], [2.51, 0.67, 49.03], [2.51, 0.67, 46.8], [4.6, 1.35, 46.81], [4.61, 1.35, 44.55], [2.51, 0.67, 44.55], [2.51, 0.67, 42.27], [4.61, 1.35, 42.27], [4.61, 1.35, 39.98], [2.51, 0.67, 39.98], [2.51, 0.67, 37.69], [4.61, 1.35, 37.69], [4.61, 1.35, 35.41], [2.51, 0.67, 35.41], [2.52, 0.68, 33.13], [4.6, 1.35, 33.14], [4.61, 1.35, 30.83], [2.48, 0.67, 30.83], [2.55, 0.72, 28.52], [4.62, 1.34, 28.67], [1.7, 9.51, 49.01], [6.62, 8.83, 49.03], [6.63, 8.83, 46.8], [1.7, 9.51, 46.81], [1.7, 9.51, 44.55], [6.62, 8.83, 44.55], [6.62, 8.83, 42.27], [1.7, 9.51, 42.27], [1.7, 9.51, 39.98], [6.62, 8.83, 39.98], [6.62, 8.83, 37.69], [1.7, 9.51, 37.69], [1.7, 9.51, 35.41], [6.62, 8.83, 35.41], [6.61, 8.82, 33.13], [1.7, 9.51, 33.11], [1.7, 9.51, 30.96], [6.65, 8.83, 30.84], [6.57, 8.79, 28.55], [1.69, 9.53, 28.07], [5.98, 4.07, 49.01], [3.88, 3.39, 49.03], [3.88, 3.39, 46.8], [5.98, 4.07, 46.81], [5.98, 4.07, 44.55], [3.88, 3.39, 44.55], [3.88, 3.39, 42.27], [5.98, 4.07, 42.27], [5.98, 4.07, 39.98], [3.88, 3.39, 39.98], [3.88, 3.39, 37.69], [5.98, 4.07, 37.69], [5.98, 4.07, 35.41], [3.88, 3.39, 35.41], [3.88, 3.39, 33.12], [5.98, 4.06, 33.13], [5.98, 4.08, 30.85], [3.88, 3.39, 30.85], [3.88, 3.4, 28.57], [5.97, 4.07, 28.63], [1.78, 2.71, 49.01], [6.71, 2.03, 49.03], [6.71, 2.03, 46.8], [1.78, 2.71, 46.81], [1.78, 2.71, 44.55], [6.71, 2.03, 44.55], [6.71, 2.03, 42.27], [1.78, 2.71, 42.27], [1.78, 2.71, 39.98], [6.71, 2.03, 39.98], [6.71, 2.03, 37.69], [1.78, 2.71, 37.69], [1.78, 2.71, 35.41], [6.71, 2.03, 35.41], [6.7, 2.04, 33.14], [1.77, 2.71, 33.15], [1.78, 2.71, 30.83], [6.71, 2.01, 30.81], [6.68, 2.07, 28.61], [1.75, 2.72, 28.68], [7.35, 6.79, 49.01], [5.25, 6.11, 49.03], [5.25, 6.11, 46.8], [7.35, 6.79, 46.81], [7.35, 6.79, 44.55], [5.25, 6.11, 44.55], [5.25, 6.11, 42.27], [7.35, 6.79, 42.27], [7.35, 6.79, 39.98], [5.25, 6.11, 39.98], [5.25, 6.11, 37.69], [7.35, 6.79, 37.69], [7.35, 6.79, 35.41], [5.25, 6.11, 35.41], [5.25, 6.11, 33.12], [7.35, 6.79, 33.15], [7.36, 6.79, 30.82], [5.25, 6.11, 30.85], [5.25, 6.1, 28.61], [7.37, 6.79, 28.67], [3.15, 5.43, 49.01], [1.05, 4.75, 49.03], [1.05, 4.75, 46.8], [3.15, 5.43, 46.81], [3.15, 5.43, 44.55], [1.05, 4.75, 44.55], [1.05, 4.75, 42.27], [3.15, 5.43, 42.27], [3.15, 5.43, 39.98], [1.05, 4.75, 39.98], [1.05, 4.75, 37.69], [3.15, 5.43, 37.69], [3.15, 5.43, 35.41], [1.05, 4.75, 35.41], [1.05, 4.75, 33.12], [3.15, 5.44, 33.14], [3.15, 5.42, 30.84], [1.05, 4.75, 30.88], [1.05, 4.75, 28.54], [3.18, 5.43, 28.66]], "largest_force_eV_per_A": 0.075}, "notes_on_the_results": {"warnings": ["Ga₂S₃'s bare levels, and so the dipole, are those of its partly filled plane, and may be far from a real surface's. So may the line-up, where the crystals hardly bond.", "In the slab of ScN, the elements' potentials have shifted from the bulk's by amounts that differ by 0.27 eV, and their mean places its edges.", "The joined cell has rearranged, moving an atom of S in Ga₂S₃ by 3.7 Å, and another search could end elsewhere.", "Alone, the slab of Ga₂S₃ has rearranged, moving an atom of S by 3.7 Å. Its bare levels are that slab's, and the work is measured against it.", "The comparison with measurements had each search's own bare slabs and joined cell, so it doesn't test a work that is found this way."]}, "run_times": ["structure search with the learned potential PET-MAD and D3 (200 atoms): 362 s on 16 vCPUs (AMD EPYC).", "r²SCAN+rVV10 potentials and edges of a bulk crystal in our DFT code, 2 runs (2 to 10 atoms): 3 to 16 s each on 16 vCPUs (AMD EPYC, Intel Xeon).", "HSE06 band edges of a bulk crystal in our DFT code, 2 runs (2 to 10 atoms): 4 to 13 s each on 16 vCPUs (AMD EPYC).", "r²SCAN+rVV10 relaxation of a slab in our DFT code, 3 runs (60 to 200 atoms): 61 to 645 s each on 16 vCPUs (Intel Xeon).", "r²SCAN+rVV10 single point of a slab in our DFT code, 3 runs (60 to 200 atoms): 71 to 248 s each on 16 vCPUs (Intel Xeon).", "r²SCAN+rVV10 single point of the table's slab in our DFT code (60 atoms): 85 s on 16 vCPUs (Intel Xeon).", "r²SCAN+rVV10 single point of a slab in our DFT code, 2 runs (200 atoms): 192 to 369 s each on 16 vCPUs (AMD EPYC, Intel Xeon).", "r²SCAN+rVV10 single point of a slab in our DFT code, 2 runs (60 to 140 atoms): 51 to 87 s each on 8 vCPUs (AMD EPYC, Intel Xeon).", "potentials and band edges of a bulk crystal in our DFT code, in r²SCAN+rVV10, 2 runs (2 to 10 atoms): 6 to 15 s each on 16 vCPUs (Intel Xeon).", "search of a film's placings with the learned potential PET-MAD and D3 (200 atoms): 105 s on 16 vCPUs (Intel Xeon).", "r²SCAN+rVV10 relaxation of a slab in our DFT code (200 atoms): 818 s on 16 vCPUs (Intel Xeon).", "HSE06 band edges of Ga₂S₃, at listed points and over the zone, in our DFT code (10 atoms): 22 s on 16 vCPUs (AMD EPYC).", "HSE06 band edges of ScN, at listed points and over the zone, in our DFT code (2 atoms): 10 s on 16 vCPUs (AMD EPYC)."]}